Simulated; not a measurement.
{"series": "Adsorption of the compounds MCl3 on bare amorphous InGaZnO₄", "what_changes": "the central atom M", "about": "These values are gathered from the members' own records, and the series may have further members that aren't given here. A pair of members is compared in the methods that have both. The methods disagree on it if two put it in opposite orders, each by more than any stated margin, and it's otherwise too close to tell if one is within that margin. Signs are counted likewise. A percentage is null where the mean size is within the margin. Agreement between methods doesn't show that they're right.", "quantities": [{"quantity": "adsorption energy, in eV", "methods_and_checks": ["Plane-wave PAW DFT, with one adsorbate in a periodic slab's cell. A learned potential proposed the poses, r²SCAN+rVV10 relaxed the best, and the other functionals took its lowest structure, which they relaxed again on metals and left as it was elsewhere, so another form may be lower in them. Each value is for the lowest structure found in which the adsorbate stays whole, counted from the clean slab and the free adsorbate, and is negative for binding. A member that reacted in every start, or in effect in its lowest structure, is missing. Reactions weren't searched for and no barrier was calculated, so a member with no remark on a lower product may be only metastable too. Members can also differ in their cell, as each one's coverage shows, and unlike surfaces in their slab's thickness and in how fully they're ended."], "members": [{"member": "BCl3", "note": "0.9 per nm²; B bonded to the surface's O at 1.41 Å, with 1 B–Cl bond much stretched, reaching below the outermost atoms; the search also met a lower product of a reaction, at -3.30 eV in r²SCAN+rVV10; its class is unchecked against measurements; its own record has a doubt", "r²SCAN+rVV10": -2.34, "rev-vdW-DF2": -1.98, "RPBE-D3": -1.82, "HSE06-D3": -2.4, "ωB97M-V": -2.39}, {"member": "AlCl3", "note": "0.9 per nm²; Al bonded to the surface's O at 1.82 Å; counted from the monomer, though its vapour can be largely dimers; its class is unchecked against measurements", "r²SCAN+rVV10": -3.91, "rev-vdW-DF2": -3.36, "RPBE-D3": -3.04, "HSE06-D3": -3.99, "ωB97M-V": -3.98}, {"member": "GaCl3", "note": "0.9 per nm²; Cl bonded to the surface's Zn at 2.23 Å, with 1 Ga–Cl bond much stretched; counted from the monomer, though its vapour can be largely dimers; its class is unchecked against measurements; its own record has a doubt", "r²SCAN+rVV10": -3.21, "rev-vdW-DF2": -2.64, "RPBE-D3": -2.36, "HSE06-D3": -3.2, "ωB97M-V": -3.22}, {"member": "InCl3", "note": "0.9 per nm²; In bonded to the surface's O at 2.11 Å; counted from the monomer, though its vapour can be largely dimers; its class is unchecked against measurements", "r²SCAN+rVV10": -3.55, "rev-vdW-DF2": -2.91, "RPBE-D3": -2.63, "HSE06-D3": -3.5, "ωB97M-V": -3.53}], "agreement": {"margin": 0.05, "all methods": {"on_each_member's_sign": {"agree": 4, "disagree": 0}, "on_each_pair's_order": {"agree": 6, "disagree": 0}}, "rev-vdW-DF2 against r²SCAN+rVV10": {"on_each_member's_sign": {"agree": 4, "disagree": 0}, "on_each_pair's_order": {"agree": 6, "disagree": 0}, "mean_difference": 0.53, "mean_absolute_difference_as_percent_of_the_mean_size": 16.3, "mean_absolute_difference_in_changes_between_members_as_percent_of_their_mean_size": 17.0}, "RPBE-D3 against r²SCAN+rVV10": {"on_each_member's_sign": {"agree": 4, "disagree": 0}, "on_each_pair's_order": {"agree": 6, "disagree": 0}, "mean_difference": 0.79, "mean_absolute_difference_as_percent_of_the_mean_size": 24.3, "mean_absolute_difference_in_changes_between_members_as_percent_of_their_mean_size": 24.2}, "HSE06-D3 against r²SCAN+rVV10": {"on_each_member's_sign": {"agree": 4, "disagree": 0}, "on_each_pair's_order": {"agree": 6, "disagree": 0}, "mean_difference": -0.02, "mean_absolute_difference_as_percent_of_the_mean_size": 1.5, "mean_absolute_difference_in_changes_between_members_as_percent_of_their_mean_size": 9.1}, "ωB97M-V against r²SCAN+rVV10": {"on_each_member's_sign": {"agree": 4, "disagree": 0}, "on_each_pair's_order": {"agree": 6, "disagree": 0}, "mean_difference": -0.0275, "mean_absolute_difference_as_percent_of_the_mean_size": 1.2, "mean_absolute_difference_in_changes_between_members_as_percent_of_their_mean_size": 6.1}}}]}